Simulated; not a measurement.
{"formula": "Sc5GeSb2", "space_group": "Pnma", "property": "Bader charges", "method": {"name": "r²SCAN, with Bader's analysis of the density", "program": "our DFT code", "known_error": "In our tests on over 100 crystals, our DFT code's and VASP's mean charges of an element differed by 0.01 e in the median, and by about 0.3 e at most, in perchlorates, where our DFT code's match a calculation with all the electrons."}, "notes": ["Sites are numbered by element in the order of the structure's list, and are given only where an element's atoms differ by 0.05 e or more.", "A Bader charge is not an oxidation state: in a salt it's usually smaller, and in an alloy it also counts how the atoms share the space.", "Our own script averages the atoms' charges, and gives any maximum of the density on a bond between two like atoms of a non-metal or metalloid to those atoms.", "Electrons between the atoms, as in an electride, count as an atom's unless the density has a maximum there.", "The values leave out spin–orbit coupling."], "caution": "The crystal's structure or ground state is in some doubt; see the notes after the results.", "values": {"mean_charges_e": {"Sc": 1.28, "Ge": -2.37, "Sb": -2.01}, "charges_of_unlike_sites_e": {"Sc1": 0.98, "Sc2": 1.45, "Sc3": 1.35, "Sc4": 1.3}, "mean_basin_volumes_Å3": {"Sc": 13.9, "Ge": 33.7, "Sb": 37.6}}, "structure": {"cell": {"a": 11.117, "b": 8.581, "c": 7.48}, "sites": [["Sc", "4c", 0.0037, 0.25, 0.0366], ["Sc", "4c", 0.2187, 0.25, 0.3309], ["Sc", "4c", 0.2904, 0.25, 0.8562], ["Sc", "8d", 0.0639, 0.0552, 0.6858], ["Ge", "4c", 0.4766, 0.25, 0.0887], ["Sb", "8d", 0.1735, 0.5109, 0.0672]], "relaxed_in": "r²SCAN", "starting_structure": "a guess, made by putting other elements into another crystal's structure, and relaxing or resizing it with learned potentials"}, "ground_state": {"method": "r²SCAN", "program": "our DFT code", "energy_above_hull_meV_per_atom": 0, "magnetic_order": "ferromagnetic", "kind_of_order_is_decided_in_this_method": false}, "notes_on_the_results": {"notes": ["The remaining notes are on the crystal's structure and ground state.", "The magnetic order is undecided, since the lowest states are too close to rank with confidence. DFT often gives a metal weak moments that the real one lacks, so this one's may not be real."]}, "run_times": {"this_property": ["Our DFT code, r²SCAN single point with Bader charges (32 atoms, 144 k-points, spin-polarised): 3.0 min on 16 vCPUs (Intel Xeon)."]}}